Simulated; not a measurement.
{"film": "amorphous InGaZnO₄ of low density (4.75 g/cm³)", "defect": "an added H₂ molecule", "series": "H₂ molecules in amorphous InGaZnO₄ of low density (4.75 g/cm³), from site to site", "method": "Plane-wave PAW DFT in our DFT code, at the one k-point (¼, ¼, ¼) and at the film's own fixed lattice. r²SCAN found the structures, with the middle of a smooth cutoff at 330 eV in the searches and then at 540 eV. HSE06, DD-PBE0 and HISS are single points at those structures, at 510 eV. DD-PBE0 has 1/ε∞ = 0.337 of exact exchange, by the film's calculated ε∞, and HISS is a double range-separated hybrid. An even number of electrons was relaxed without spin, and then tested for a lower magnetic state in r²SCAN, but in the hybrids only at saddles with a narrow gap. \"HSE06, relaxed\" is no single point, but has each structure converged again in HSE06. At each charge DFT relaxed starting structures about the site, and for a full shell that stayed there a learned potential proposed more. The lowest form at the site was taken, which needn't be the lowest in the cell. Where hops were searched, it then settled, step by step, into any lower minimum that it reaches with its electrons kept, either over less than 0.2 eV or, if that minimum is no hop away, by a way no higher than its lowest hop. Values are for the settled form unless they say otherwise. Only intact H₂ was searched, and a split pair may lie lower. Its turning is treated as a harmonic vibration, which is crude in a wide void. A hop moves an O or H by over 1.5 Å to another site, or changes what an H is bonded to. It keeps any trapped electrons at every minimum and saddle on its way, and in r²SCAN has a barrier back of at least 0.15 eV. Its barrier is r²SCAN's highest saddle over the start, with no zero-point energy or correction for images. Where it has several, those within 0.1 eV of that one were tested too, and some lower ones, as where its prefactor is large. Its rate adds the waiting time over any of them that lengthens the wait by a quarter or more in some method. An untested one may still be the slowest. A rate is along that one way, and counts no time in any minimum but the start. A hop's end may fall further. A single hop may be undone, so these aren't the activation energies of diffusion. Climbing-image nudged elastic bands (NEBs) ran towards the likeliest neighbouring minima. A saddle was sought at each hump, and any that converged was relaxed down both sides, until saddles, or NEBs with no hump, joined the two ends, or a few rounds had run. The lowest hops found are given, with each sort of end in turn. Rates are from harmonic transition-state theory with quantum modes and no thermal expansion, times Skodje and Truhlar's tunnelling factor for a parabolic barrier. A prefactor is one saddle's rate divided by exp(−barrier/kT), so it includes the zero-point energy, which the barrier leaves out. Every method's rate has r²SCAN's prefactor, in which any other mode within 15 cm⁻¹ of zero counts as 15. The modes are the whole cell's, at the lower cutoff. Structures and charges are r²SCAN's. In, Ga and Zn count as bonded to O within 2.65, 2.35 and 2.5 Å, and to H within 2.45, 2.2 and 2.25. A bond to O is broken or made if it passes that by 0.15 Å on both sides. Coordinates are in Å from the O, the vacant site, the H or the middle of two H.", "film's_making": "The film is modelled by 8 cubic, periodic and stoichiometric cells of 168 atoms, with no surface and no hydrogen of their own. A learned potential cooled each from a melt, at 10 K/ps from 1,900 to 700 K, in a swollen box that it then released, which left it less dense, with wider voids. r²SCAN relaxed the cells to zero pressure, though a cube keeps a shear stress of about 1 GPa, and aged them: it put a vacancy (neutral, and +2) or a proton at each O, or a hydride beside each metal atom, relaxed, undid that and relaxed again, and kept any form that was over 0.04 eV lower with no O–O or metal–metal bond. A wider search can still find lower ones. A sputtered or ALD film isn't made so, and its structure may differ.", "known_errors": "At 34 sites r²SCAN's search was repeated with twice the effort and another seed. Of their 50 lowest barriers, 37 stayed within 0.05 eV. The rest moved by a median of 24%, and three several-fold, mostly as the defect began in another form. At the full cutoff and with opposite finite differences, 12 hops' r²SCAN prefactors moved by 0.08 of a decade (root mean square; 20%), but the harmonic approximation itself wasn't tested. Converged again in cells eight times as large, in r²SCAN at the lower cutoff, 61 barriers moved by 0.10 eV (root mean square; 12% of their mean), and most where the defect rearranges the film widely. Nine more had saddles whose filled level lay over r²SCAN's conduction edge or within 0.3 eV of it, and at least four of those ionised. Even with their electrons kept at the defect, the nine fell by 25% on average (17% in HSE06 at those structures), and two by over 75%. At the same structures, 31 r²SCAN barriers differed in VASP by 0.05 eV (root mean square; 6%). Against the RPA at the same structures, 36 barriers of defects with H were on average 12% lower in r²SCAN, and 7 to 8% in HSE06 and DD-PBE0, while HISS's scattered by 12%. For 24 of bare vacancies, the root mean square difference was 5% in HSE06 and DD-PBE0, 10% in r²SCAN and 14% in HISS.", "lab_check": "We found no measured barrier or rate that is known to be this defect's, so these values are unchecked. Models of films' anneals and transistors' drift that were built on like calculations have missed their tests against measurements.", "cell": {"atoms": "In24 Ga24 Zn24 O96", "side_Å": 13.91, "film's_density_g/cm³": 4.75}, "site": "cell 2, site 118, an O that was chosen beside its cell's widest void", "charges": [{"charge": "0", "start": {"hydrogen_is": "H₂", "hydrogen": [{"nearest_O_Å": 2.833, "its_metals": "Zn at 2.09 Å (3 O)", "other_H_Å": 0.761, "Bader_charge_e": -0.04}, {"nearest_O_Å": 2.27, "its_metals": "Zn at 2.18 Å (3 O)", "other_H_Å": 0.761, "Bader_charge_e": 0.07}]}, "search": "198 relaxations at neighbouring places, 123 NEBs and 115 saddles", "hops": [{"hop": "from H₂ to one H on metal and a hydroxyl", "saddles_on_the_way": 1, "H_moves_Å": [0.54, 1.2], "film's_change": {"furthest_move": "Zn by 0.47 Å"}, "saddle": {"its_unstable_mode_moves_most": "H", "hydrogen": [{"nearest_O_Å": 2.271, "its_metals": "Zn at 1.70 Å (3 O)", "other_H_Å": 0.963, "Bader_charge_e": -0.37}, {"nearest_O_Å": 1.308, "next_O_Å": 2.67, "between_those_O_Å": 2.95, "nearest_O's_metals": "Ga at 1.88 Å (4 O), Ga at 1.91 Å (4 O), Zn at 2.12 Å (4 O)", "other_H_Å": 0.963, "Bader_charge_e": 0.41}], "atoms_within_3.5_Å_of_the_moving_H_xyz": "H 0.00 0.00 0.00; H -0.09 -0.91 0.31; O 0.06 1.24 -0.42; Zn -1.26 -1.10 1.52; Ga -1.36 2.01 0.59; O -1.84 0.77 1.78; Ga 1.78 1.98 -0.58; O 2.72 0.96 0.61; Zn -0.84 1.80 -2.25; O 0.63 0.58 3.27; Ga 2.25 1.01 2.40; O -2.45 2.23 -0.94", "imaginary_wavenumber_cm⁻¹": 672}, "end": {"hydrogen_is": "one H on metal and a hydroxyl", "hydrogen": [{"nearest_O_Å": 2.45, "its_metals": "Zn at 1.58 Å (3 O)", "other_H_Å": 1.445, "Bader_charge_e": -0.43}, {"nearest_O_Å": 1.016, "next_O_Å": 2.79, "between_those_O_Å": 2.84, "nearest_O's_metals": "Ga at 1.92 Å (4 O), Ga at 1.96 Å (4 O), Zn at 2.22 Å (4 O)", "other_H_Å": 1.445, "Bader_charge_e": 0.59}]}, "end_over_the_start_eV": {"r²SCAN": 0.11, "HSE06": 0.07, "DD-PBE0": 0.09, "HISS": 0.13, "HSE06, relaxed": 0.07}, "barrier_eV": {"r²SCAN": 0.27, "HSE06": 0.29, "DD-PBE0": 0.33, "HISS": 0.39, "HSE06, relaxed": 0.29}, "barrier's_range_across_methods": {"eV": 0.12, "percent_of_their_mean": 38}, "zero-point_change_eV": -0.02, "rates": {"100 °C": {"prefactor_THz": 3.3, "log10_of_the_rate_per_second": {"r²SCAN": 8.9, "HSE06": 8.6, "DD-PBE0": 8.1, "HISS": 7.3, "HSE06, relaxed": 8.6}, "range_in_decades": 1.6, "H's_rate_over_D's": 2.3}, "250 °C": {"prefactor_THz": 1.8, "log10_of_the_rate_per_second": {"r²SCAN": 9.7, "HSE06": 9.5, "DD-PBE0": 9.1, "HISS": 8.5, "HSE06, relaxed": 9.5}, "range_in_decades": 1.1, "H's_rate_over_D's": 2.1}, "400 °C": {"prefactor_THz": 1.2, "log10_of_the_rate_per_second": {"r²SCAN": 10.1, "HSE06": 9.9, "DD-PBE0": 9.6, "HISS": 9.2, "HSE06, relaxed": 9.9}, "range_in_decades": 0.9, "H's_rate_over_D's": 1.9}}}, {"hop": "from H₂ to one H on metal and a hydroxyl", "saddles_on_the_way": 4, "H_moves_Å": [5.88, 5.28], "film's_change": {"furthest_move": "Zn by 0.75 Å", "move_over_0.5_Å": "1 Zn"}, "saddle": {"its_unstable_mode_moves_most": "H", "hydrogen": [{"nearest_O_Å": 1.434, "next_O_Å": 2.56, "between_those_O_Å": 2.83, "nearest_O's_metals": "In at 2.15 Å (5 O), In at 2.20 Å (5 O), In at 2.30 Å (5 O)", "other_H_Å": 0.903, "Bader_charge_e": 0.34}, {"nearest_O_Å": 2.337, "its_metals": "Zn at 1.80 Å (3 O)", "other_H_Å": 0.903, "Bader_charge_e": -0.34}], "atoms_within_3.5_Å_of_the_moving_H_xyz": "H 0.00 0.00 0.00; H 0.05 0.85 0.30; O -0.10 -1.36 -0.44; Zn -1.50 1.75 0.07; O -2.49 0.17 -0.58; In -1.56 -0.84 -2.14; In -0.04 -2.52 1.37; Ga -3.07 -1.08 0.66; O -0.88 0.23 3.24; O -2.05 -1.90 1.94; In 0.86 -2.90 -1.68; O -1.07 0.89 -3.18", "imaginary_wavenumber_cm⁻¹": 568}, "end": {"hydrogen_is": "one H on metal and a hydroxyl", "hydrogen": [{"nearest_O_Å": 0.979, "next_O_Å": 2.67, "between_those_O_Å": 2.83, "nearest_O's_metals": "In at 2.18 Å (5 O), In at 2.26 Å (5 O), In at 2.54 Å (5 O)", "other_H_Å": 1.85, "Bader_charge_e": 0.59}, {"nearest_O_Å": 2.794, "its_metals": "Zn at 1.58 Å (3 O)", "other_H_Å": 1.85, "Bader_charge_e": -0.44}]}, "end_over_the_start_eV": {"r²SCAN": -0.15, "HSE06": -0.21, "DD-PBE0": -0.23, "HISS": -0.24, "HSE06, relaxed": -0.22}, "barrier_eV": {"r²SCAN": 0.37, "HSE06": 0.4, "DD-PBE0": 0.44, "HISS": 0.49, "HSE06, relaxed": 0.4}, "barrier's_range_across_methods": {"eV": 0.12, "percent_of_their_mean": 29}, "zero-point_change_eV": -0.03, "rates": {"100 °C": {"prefactor_THz": 3.6, "log10_of_the_rate_per_second": {"r²SCAN": 7.6, "HSE06": 7.2, "DD-PBE0": 6.6, "HISS": 5.9, "HSE06, relaxed": 7.2}, "range_in_decades": 1.7, "H's_rate_over_D's": 2.1}, "250 °C": {"prefactor_THz": 2.1, "log10_of_the_rate_per_second": {"r²SCAN": 8.8, "HSE06": 8.5, "DD-PBE0": 8.1, "HISS": 7.6, "HSE06, relaxed": 8.5}, "range_in_decades": 1.2, "H's_rate_over_D's": 1.9}, "400 °C": {"prefactor_THz": 1.5, "log10_of_the_rate_per_second": {"r²SCAN": 9.4, "HSE06": 9.2, "DD-PBE0": 8.9, "HISS": 8.5, "HSE06, relaxed": 9.2}, "range_in_decades": 0.9, "H's_rate_over_D's": 1.8}}}, {"hop": "from H₂ to one H on metal and a hydroxyl", "saddles_on_the_way": 1, "H_moves_Å": [0.2, 2.59], "film's_change": {"furthest_move": "Ga by 0.71 Å", "move_over_0.5_Å": "1 Ga and 1 Zn", "bonds_made": "1 Ga–O"}, "saddle": {"its_unstable_mode_moves_most": "H", "hydrogen": [{"nearest_O_Å": 2.359, "its_metals": "Zn at 1.78 Å (3 O)", "other_H_Å": 0.884, "Bader_charge_e": -0.33}, {"nearest_O_Å": 1.475, "other_H_Å": 0.884, "Bader_charge_e": 0.35}], "atoms_within_3.5_Å_of_the_moving_H_xyz": "H 0.00 0.00 0.00; H -0.65 -0.60 0.03; O 1.10 0.98 -0.01; Zn -2.15 -0.61 0.99; Ga 1.12 1.35 1.78; O -1.08 1.86 -1.35; Ga 0.69 2.24 -1.27; O 1.74 -0.41 2.20; O -0.41 0.91 2.76; O -2.73 1.26 1.10; Ga 0.17 -0.88 3.11; O -1.36 -1.74 2.45; Ga -2.36 2.47 -0.19", "imaginary_wavenumber_cm⁻¹": 434}, "end": {"hydrogen_is": "one H on metal and a hydroxyl", "hydrogen": [{"nearest_O_Å": 2.815, "its_metals": "Zn at 1.54 Å (3 O)", "other_H_Å": 2.958, "Bader_charge_e": -0.37}, {"nearest_O_Å": 0.969, "next_O_Å": 2.6, "between_those_O_Å": 2.72, "nearest_O's_metals": "Ga at 1.92 Å (4 O), Zn at 2.20 Å (5 O), Ga at 2.34 Å (5 O)", "other_H_Å": 2.958, "Bader_charge_e": 0.6}]}, "end_over_the_start_eV": {"r²SCAN": -0.01, "HSE06": -0.01, "DD-PBE0": 0.02, "HISS": 0.09, "HSE06, relaxed": -0.02}, "barrier_eV": {"r²SCAN": 0.71, "HSE06": 0.74, "DD-PBE0": 0.79, "HISS": 0.81, "HSE06, relaxed": 0.75}, "barrier's_range_across_methods": {"eV": 0.11, "percent_of_their_mean": 14}, "zero-point_change_eV": 0.0, "rates": {"100 °C": {"prefactor_THz": 2.5, "log10_of_the_rate_per_second": {"r²SCAN": 2.9, "HSE06": 2.4, "DD-PBE0": 1.7, "HISS": 1.4, "HSE06, relaxed": 2.3}, "range_in_decades": 1.5, "H's_rate_over_D's": 1.8}, "250 °C": {"prefactor_THz": 1.8, "log10_of_the_rate_per_second": {"r²SCAN": 5.5, "HSE06": 5.1, "DD-PBE0": 4.6, "HISS": 4.4, "HSE06, relaxed": 5.1}, "range_in_decades": 1.0, "H's_rate_over_D's": 1.7}, "400 °C": {"prefactor_THz": 1.4, "log10_of_the_rate_per_second": {"r²SCAN": 6.9, "HSE06": 6.6, "DD-PBE0": 6.2, "HISS": 6.1, "HSE06, relaxed": 6.6}, "range_in_decades": 0.8, "H's_rate_over_D's": 1.7}}}], "notes": ["It also shifts to and from a neighbouring place, over less than 0.2 eV and with too low a barrier back to count as a hop."]}], "note_on_the_runs": "A run of rough relaxations has up to four, with the time of all and the steps of the longest.", "run_times": ["rough r²SCAN relaxations of a search, in our DFT code, 53 runs (170 atoms): 10 to 46 s each on one H200.", "rough r²SCAN bands, with their saddles and descents, in our DFT code, 114 runs (170 atoms): 11 to 132 s each on one H200.", "rough r²SCAN bands, with their saddles and descents, in our DFT code, 9 runs (170 atoms): 15 to 81 s each on one H100.", "rough r²SCAN relaxations of a search, in our DFT code (170 atoms): 14 s on one H100.", "r²SCAN saddle search and single point, in our DFT code, 3 runs (170 atoms): 14 to 20 s each on one H200.", "single points in HSE06, DD-PBE0, HISS, with the search for lower states, in our DFT code, 5 runs (170 atoms): 41 to 49 s each on one H200.", "HSE06 saddle search and single point, in our DFT code, 3 runs (170 atoms): 37 to 43 s each on one H200.", "r²SCAN relaxation and single point, in our DFT code, 3 runs (170 atoms): 12 to 15 s each on one H200.", "HSE06 relaxation and single point, in our DFT code (170 atoms): 26 s on one H200.", "the whole cell's rough r²SCAN force constants, by finite differences, in our DFT code, 3 runs (170 atoms): 207 to 233 s each on one H200.", "HSE06 relaxation and single point, in our DFT code, 2 runs (170 atoms): 27 to 31 s each on one H100.", "the whole cell's rough r²SCAN force constants, by finite differences, in our DFT code (170 atoms): 228 s on one H100.", "single points in HSE06, DD-PBE0, HISS, with the search for lower states, in our DFT code (170 atoms): 42 s on one H100."]}